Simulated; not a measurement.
{"series": "Pairs of Si on a site of B with a defect on a site of B in zinc-blende BAs, at the charge +1", "what_changes": "the partner", "about": "These values are gathered from the members' own records, and the series may have further members that aren't given here. A pair of members is compared in the methods that have both. The methods disagree on it if two put it in opposite orders, each by more than any stated margin, and it's otherwise too close to tell if one is within that margin. Signs are counted likewise. A percentage is null where the mean size is within the margin. Agreement between methods doesn't show that they're right.", "quantities": [{"quantity": "the relaxation volume with the Fermi level tied to the conduction band's edge, in Å³", "methods_and_checks": ["Plane-wave PAW DFT, from supercells' stresses, with each method on its own lattice. Against measurements, and as a share of their mean size, HSE06 missed the volumes of 12 dopants in Si, Ge, GaAs and diamond by 20% on average, the pressure shifts of 16 levels in Si, Ge, GaAs and InP by 19%, and the traceless dipoles of 6 defects in Si and diamond by 26%, with every clear sign right. Most of those levels' shifts are largely the band's own. No other host was checked, and so no oxide or nitride."], "members": [{"member": "As on a site of B", "note": "In the search this pair lay above its separated parts at every Fermi level, so it isn't bound, and would last only while they can't move.", "HSE06": 30.5, "DD-r²SCAN": 31.0, "r²SCAN": 31.7}, {"member": "Si on a site of B", "note": "In the search this pair lay above its separated parts at every Fermi level, so it isn't bound, and would last only while they can't move.", "HSE06": 25.7, "DD-r²SCAN": 25.9, "r²SCAN": 26.1}], "agreement": {"margin": 0.7, "all methods": {"on_each_member's_sign": {"agree": 2, "disagree": 0}, "on_each_pair's_order": {"agree": 1, "disagree": 0}}, "DD-r²SCAN against HSE06": {"on_each_member's_sign": {"agree": 2, "disagree": 0}, "on_each_pair's_order": {"agree": 1, "disagree": 0}, "mean_difference": 0.35, "mean_absolute_difference_as_percent_of_the_mean_size": 1.2, "mean_absolute_difference_in_changes_between_members_as_percent_of_their_mean_size": 6.3}, "r²SCAN against HSE06": {"on_each_member's_sign": {"agree": 2, "disagree": 0}, "on_each_pair's_order": {"agree": 1, "disagree": 0}, "mean_difference": 0.8, "mean_absolute_difference_as_percent_of_the_mean_size": 2.8, "mean_absolute_difference_in_changes_between_members_as_percent_of_their_mean_size": 16.7}}}]}